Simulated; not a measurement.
{"formula": "Sc3Ru3SiAs2", "space_group": "P-62m", "property": "plasma frequency and Fermi velocity", "method": {"name": "r²SCAN", "program": "The DFT code and BoltzTraP2 26.3.1", "known_error": "In our tests on 28 metals, its plasma frequencies missed the measured ones by 13% in the median and were mostly too high, most of all in the magnets Fe and FeSn, at 1.7 and 2.6 times the measured."}, "notes": ["BoltzTraP2 interpolated the bands from 140 irreducible k-points. The sums over the Fermi surface are at 300 K, without spin–orbit coupling. The plasma frequency is Drude's, unscreened. All electrons are taken to have one mean free path λ, which isn't calculated. Correlations that make electrons heavier are left out."], "caution": "Some of these results are doubtful; see the notes after them.", "structure": {"cell": {"a": 6.746, "c": 3.615}, "sites": [["Sc", "3f", 0.4045, 0, 0], ["Ru", "3g", 0.7582, 0, 0.5], ["Si", "1a", 0, 0, 0], ["As", "2d", "1/3", "2/3", 0.5]], "relaxed_in": "r²SCAN", "starting_structure": "a guess, made by putting other elements into another crystal's structure, and relaxing or resizing it with learned potentials"}, "values": {"plasma_frequency_eV": 3.73, "rms_fermi_velocity_1e5_m_per_s": 5.86, "resistivity_times_mean_free_path_1e-16_ohm_m2": 21.6, "lowest_plasma_frequency_eV": 1.06, "highest_plasma_frequency_eV": 6.29, "resistivity_times_mean_free_path_along_best_axis_1e-16_ohm_m2": 7.84, "resistivity_times_mean_free_path_along_worst_axis_1e-16_ohm_m2": 174}, "ground_state": {"method": "r²SCAN", "program": "dft", "energy_above_hull_meV_per_atom": 0, "magnetic_order": "none"}, "notes_on_the_results": {"notes": ["The plasma frequency is 1.06 eV in the ab plane and 6.29 along c, with a root mean square of 3.73. On their own k-mesh, these sums have 0.25 states per eV and atom at the Fermi level.", "The resistivity times λ is 174 × 10⁻¹⁶ Ω m² in the ab plane and 7.84 along c, with a harmonic mean of 21.6.", "Its free electrons move almost only along one direction. Such a metal often opens a gap by a Peierls distortion, which needs a larger cell or less symmetry than the relaxation allows."]}, "run_times": {"this_property": ["r²SCAN single point with band energies, 2 runs (9 atoms, 396 k-points): 14 s (bands at 56 k-points) and 27 s (bands at 140 k-points) on 4 vCPUs.", "r²SCAN single point with band energies (9 atoms, 396 k-points, bands at 320 k-points): 17 s on 16 vCPUs (AMD EPYC).", "BoltzTraP2, band interpolation and Boltzmann transport, 2 runs (9 atoms): 4 s (4 bands, 56 irreducible k-points) and 5 s (5 bands, 140 irreducible k-points) on 4 vCPUs (AMD EPYC).", "Together these used 7.9 vCPU-minutes."]}}